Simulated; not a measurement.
{"property": "nucleation of a metal on a surface: a small cluster, flat against heaped", "metal": "Pd", "atoms": 5, "substrate": "bare rutile TiO₂(110)", "series": ["Pd clusters on bare rutile TiO₂(110), by the number of atoms", "Clusters of 5 atoms on bare rutile TiO₂(110), by the metal", "Clusters of 5 Pd atoms, by the substrate"], "slab": "The slab was cut from the bulk crystal, with 3 trilayers, of which the lowest is held. Its back has split water, which stands in for the crystal below. Its cell has 126 atoms. Binding on this face swings with the number of layers. The slab's highest filled level lies in its lower half, about 0.3 eV inside the upper half's gap.", "method": "Plane-wave PAW DFT, with a dipole correction, a 2×2 k-mesh and 0.03 eV of Gaussian smearing, from which the energies are extrapolated to none. r²SCAN+rVV10 (cutoff 570 eV) chose the structures. PBEsol (510 eV) and rev-vdW-DF2 (510 eV) relaxed those again wherever they give a value, with no wider search. All are on r²SCAN+rVV10's lattice. In the DFT code each final energy had a search for lower electronic states with collinear spins, which doesn't try every magnetic order. There is no spin–orbit, zero-point or thermal term, and no vibrations were calculated. The free atom is in each method's lowest state, which needn't be the real atom's.", "search": "The learned potentials PET-MAD-S v1.6.0 and PET-OMat-S v1.0.0 (with D3) and a third one relaxed 510 random, grown and altered starts, and any that split or came within 4.3 Å of its periodic image was dropped. r²SCAN+rVV10 at 450 eV on a 1×1 k-mesh shifted off Γ began to relax 21 of their low structures, and went on with 8, of which 3 had the full settings. A potential also chose some of the relaxations' steps, but every structure here ends on DFT's own forces (at most 0.06 eV/Å, or 0.08 in the other relaxed methods).", "definitions": "A cluster is heaped if an atom sits on top of others, or stands over 1.2 Å above one and clearly further from the slab, so an upright one counts. Any other is called flat, and can be tilted, puckered or even three-dimensional. Either may be a saddle. One under which a bond of the slab has parted counts apart, as reacted. Reactions, alloying and defects weren't searched for. But for their difference, the energies are of the lower of flat and heaped, and a positive binding is a gain.", "known_errors": "This method missed our own marks against measurements. In r²SCAN+rVV10, dimers' binding on metals had a median error of 47% (0.09 eV; always guessing the measured median gives 34%), too strong in 6 of 14, with the right sign in 10 of 11 changes over 0.1 eV. Lone atoms' binding, nearly all on metals, had a median error of 26% (0.53 eV; always guessing the measured median gives 15%), too strong in 21 of 26, with the right sign in 48 of 62 changes over 0.1 eV. Whether the flat cluster of six is the lower gave the observed wetting in 50 of 59 pairs, and wrongly said 'wets' in 9 and 'does not wet' in 0, while guessing that metals alone are wetted gets 50. No nitride, silica or passivated face was among these. A search of twice the effort from another seed, on 25 random pairs of this sort, ended over 0.1 eV lower for 8 of 129 structures and as much higher for 1 (by at most 1.2 eV, or 11% of that one's binding against free atoms). It found 6 forms that the first hadn't, and missed 3. With a denser mesh (and a metal one layer thicker) or a wider sheet, the binding per atom of 12 clusters of four against free atoms moved by at most 0.09 eV (2%). Heaped less flat moved by at most 0.11 eV (10% of its mean size), but for one case whose new search missed the lowest heap, by 2.0 eV.", "doubts": ["Bulk Pd is magnetic in r²SCAN+rVV10, which the real metal isn't."], "energies_eV": {"heaped less flat, for the whole cluster (positive if flat is lower)": {"r²SCAN+rVV10": -1.06, "PBEsol": -1.0, "rev-vdW-DF2": -0.91}, "binding per atom, against lone adatoms": {"r²SCAN+rVV10": 1.04, "PBEsol": 1.12, "rev-vdW-DF2": 0.99}, "binding of the last atom, against a lone adatom": {"r²SCAN+rVV10": 1.78, "PBEsol": 1.8, "rev-vdW-DF2": 1.62}, "energy per atom over the bulk metal": {"r²SCAN+rVV10": 1.4, "PBEsol": 1.47, "rev-vdW-DF2": 1.36}, "binding per atom, against free atoms": {"r²SCAN+rVV10": 3.04, "PBEsol": 2.98, "rev-vdW-DF2": 2.66}, "binding against two clusters, of 3 and 2 atoms": {"r²SCAN+rVV10": 2.46, "PBEsol": 2.68, "rev-vdW-DF2": 2.45}}, "agreement_on_the_sign": {"heaped less flat, for the whole cluster (positive if flat is lower)": "all 3 methods agree", "binding per atom, against lone adatoms": "all 3 methods agree"}, "structures_in_r²SCAN+rVV10": {"surface_cell_ang": [[10.97, 0.0], [3.31, 10.46]], "flat": {"shape": "planar", "raised_atoms": 0, "distances_between_neighbours_ang": [2.47, 2.5, 2.51, 2.52, 2.52, 2.82], "each_atom's_nearest_in_the_slab_ang": ["O 2.24, Ti 2.57", "O 2.15", "O 2.16", "O 2.30", "O 2.19"], "heights_over_the_clean_slab's_highest_atom_but_H_ang": [1.07, 1.09, 1.05, 0.98, 1.05], "largest_move_of_a_slab_atom_but_H_ang": 0.35, "bader_charge_e": 0.59, "atoms'_Hirshfeld_moments_muB": [0.0, 0.0, 0.0, 0.0, 0.0], "moment_of_the_cell_muB": 0.0, "highest_filled_and_lowest_empty_level_on_the_mesh_from_the_vacuum_eV": [-5.41, -4.64], "binding_within_the_cluster_lifted_off_and_frozen_eV": 8.45, "binding_of_that_frozen_cluster_to_the_slab_eV": 5.69, "distance_to_its_periodic_image_ang": 6.2, "atoms_from_its_middle_ang": ["Pd -1.31 0.67 0.02", "Pd 0.36 -1.20 0.04", "Pd 2.29 0.34 0.00", "Pd -2.01 -2.06 -0.07", "Pd 0.66 2.25 0.00"], "nearest_slab_atoms_ang": ["O 1.13 -2.88 -1.05", "O 3.47 -1.13 -1.06", "O -0.25 3.94 -1.05", "O -2.58 2.17 -1.05", "O -1.28 -2.25 -2.24", "Ti -0.74 -0.35 -2.27", "Ti 1.60 1.40 -2.26", "Ti -3.20 -2.04 -2.53", "O 3.60 1.32 -2.21", "O 1.17 -0.48 -2.49", "O -0.32 1.55 -2.51", "O 2.13 3.32 -2.17", "O -1.26 -4.64 -1.04", "O -2.74 -0.22 -2.33", "Ti 2.38 -2.09 -2.25", "Ti -1.47 3.14 -2.23", "O -3.64 -3.95 -2.15", "Ti 4.77 -0.31 -2.18"]}, "heaped": {"shape": "three-dimensional", "raised_atoms": 1, "distances_between_neighbours_ang": [2.53, 2.53, 2.62, 2.62, 2.62, 2.62, 2.64, 2.65], "each_atom's_nearest_in_the_slab_ang": ["O 2.15", "O 2.15", "O 2.15", "O 2.15", "Ti 4.40"], "heights_over_the_clean_slab's_highest_atom_but_H_ang": [1.1, 1.1, 1.1, 1.1, 2.97], "largest_move_of_a_slab_atom_but_H_ang": 0.3, "bader_charge_e": 0.56, "atoms'_Hirshfeld_moments_muB": [0.4, 0.4, 0.4, 0.4, 0.4], "moment_of_the_cell_muB": 2.0, "highest_filled_and_lowest_empty_level_on_the_mesh_from_the_vacuum_eV": [-4.9, -4.37], "binding_within_the_cluster_lifted_off_and_frozen_eV": 9.97, "binding_of_that_frozen_cluster_to_the_slab_eV": 5.24, "distance_to_its_periodic_image_ang": 7.4, "atoms_from_its_middle_ang": ["Pd 1.80 -0.32 -0.37", "Pd -1.80 0.32 -0.38", "Pd -0.24 -1.82 -0.37", "Pd 0.24 1.82 -0.37", "Pd 0.00 0.00 1.50"], "nearest_slab_atoms_ang": ["O 0.67 -3.40 -1.49", "O 3.04 -1.67 -1.49", "O -0.67 3.40 -1.49", "O -3.04 1.67 -1.49", "Ti -1.18 -0.86 -2.65", "Ti 1.18 0.87 -2.67", "O -0.74 1.01 -2.88", "O 0.74 -1.01 -2.89", "O -3.16 -0.78 -2.63", "O 1.70 2.78 -2.63", "O 3.16 0.78 -2.64", "O -1.70 -2.78 -2.64", "Ti -1.92 2.63 -2.67", "Ti 1.93 -2.63 -2.67"]}}, "lone_adatom": {"binding_against_the_free_atom_eV": {"r²SCAN+rVV10": 2.0, "PBEsol": 1.86, "rev-vdW-DF2": 1.67}, "in_r²SCAN+rVV10": {"each_atom's_nearest_in_the_slab_ang": ["O 2.21, Ti 2.38"], "heights_over_the_clean_slab's_highest_atom_but_H_ang": [0.85], "largest_move_of_a_slab_atom_but_H_ang": 0.19, "bader_charge_e": 0.28, "atoms'_Hirshfeld_moments_muB": [0.0], "moment_of_the_cell_muB": 0.0, "highest_filled_and_lowest_empty_level_on_the_mesh_from_the_vacuum_eV": [-5.93, -4.66]}}, "free_atom's_unpaired_electrons": {"r²SCAN+rVV10": 0.0, "PBEsol": 0.0, "rev-vdW-DF2": 0.0, "HSE06+D3(BJ)": 0.0}, "bulk_metal_cohesive_energy_eV": {"r²SCAN+rVV10": 4.44, "PBEsol": 4.44, "rev-vdW-DF2": 4.02}, "clean_slab_in_r²SCAN+rVV10": {"band_edges_from_the_vacuum_on_a_2x2_mesh_through_Gamma_eV": [-7.53, -5.3]}, "other_runs": "Those of the lone adatom, the clean slab and the other references are in this pair's record of two atoms, and each smaller cluster's in its own.", "run_times": ["relaxations with a learned potential, and not DFT, 5 runs (131 atoms): 1 to 31 s each on one shared H100.", "search for a cluster's structures on the learned potential PET-MAD-S v1.6.0 (131 atoms): 1,312 s on 8 vCPUs (AMD EPYC).", "search for a cluster's structures on the learned potential PET-OMat-S v1.0.0 (131 atoms): 795 s on 8 vCPUs (Intel Xeon).", "r²SCAN+rVV10 points of a first look at a cluster, in the DFT code, 11 runs (131 atoms): 12 to 25 s each on one H100.", "r²SCAN+rVV10 points of a first look at a cluster (first steps chosen on PET-MAD-S v1.6.0, corrected to them), in the DFT code, 5 runs (131 atoms): 23 to 27 s each on one H100.", "r²SCAN+rVV10 points of a first look at a cluster (first steps chosen on PET-OMat-S v1.0.0, corrected to them), in the DFT code, 5 runs (131 atoms): 21 to 27 s each on one H100.", "r²SCAN+rVV10 points that relax a cluster (first steps chosen on PET-MAD-S v1.6.0, corrected to them), in the DFT code, 2 runs (131 atoms): 22 to 31 s each on one H100.", "r²SCAN+rVV10 points that relax a cluster, in the DFT code, 2 runs (131 atoms): 12 to 14 s each on one H100.", "r²SCAN+rVV10 points that relax a cluster (first steps chosen on PET-OMat-S v1.0.0, corrected to them), in the DFT code, 4 runs (131 atoms): 37 to 62 s each on one H100.", "r²SCAN+rVV10 points that relax a cluster, with the search for lower states, in the DFT code (131 atoms): 76 s on one H100.", "r²SCAN+rVV10 points that relax a cluster, with the search for lower states (first steps chosen on PET-MAD-S v1.6.0, corrected to them), in the DFT code (131 atoms): 57 s on one H100.", "r²SCAN+rVV10 points that relax a cluster, with the search for lower states (first steps chosen on PET-OMat-S v1.0.0, corrected to them), in the DFT code (131 atoms): 130 s on one H100.", "PBEsol points that relax a cluster, with the search for lower states (first steps chosen on PET-MAD-S v1.6.0, corrected to them), in the DFT code (131 atoms): 65 s on one H100.", "rev-vdW-DF2 points that relax a cluster, with the search for lower states (first steps chosen on PET-MAD-S v1.6.0, corrected to them), in the DFT code (131 atoms): 37 s on one H100.", "r²SCAN+rVV10 single points of a cluster lifted off its slab, with the search for lower states, in the DFT code, 2 runs (5 atoms): 15 s each on one H100.", "PBEsol points that relax a cluster, with the search for lower states (first steps chosen on PET-OMat-S v1.0.0, corrected to them), in the DFT code (131 atoms): 66 s on one H100.", "rev-vdW-DF2 points that relax a cluster, with the search for lower states (first steps chosen on PET-OMat-S v1.0.0, corrected to them), in the DFT code (131 atoms): 66 s on one H100."]}